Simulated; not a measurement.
{"material": "Cmcm ZrSi(111) on Fdd2 PtF₄(110)", "family": "metals on semiconductors and insulators", "design": {"substrate": "PtF4", "film": "ZrSi", "fit": 1}, "method": "One abrupt interface between two stoichiometric slabs in vacuum, at 0 K, with the film strained to the substrate. Indices are on the axes of each space group's standard setting. Each crystal was relaxed beforehand in r²SCAN+rVV10 in VASP. The learned potential PET-MAD ranked its faces and endings, and with D3 chose the arrangement, and but for magnetic metals and some other magnets set the film's thinning and inner displacements and each slab's far face, which DFT holds as they are. r²SCAN+rVV10 in our DFT code (PAW, 480 eV, dipole correction) relaxed up to 6 Å on each side of the interface, and the same atoms of each slab alone, for up to three pairs of endings. The values are those of the pair with the highest work of separation less the cost of its two cuts, which is the potential's less what the bare slabs gain in DFT. Band edges are those of the unstrained bulk crystals in HSE06, plus any spin–orbit shift from r²SCAN in VASP, lined up by the atoms' potentials in each slab's middle, and followed to the interface along any field there.", "check_against_measurements": {"summary": "The barriers were compared with published measurements on 249 pairs, whatever face was measured and with a pair's two barriers related by its measured gap, and were 0.45 eV off for electrons and 0.53 for holes (root mean square), with the largest misses on wide gaps. Their differences between two substrates under one metal beat predicting none, though for electrons only narrowly without the gaps of over 5 eV, but those between two metals on one substrate didn't: they were 0.44 eV off against 0.38, though 70% of those measured at 0.2 eV or more had the right sign. The works were compared with those of 62 pairs, mostly from liquid drops on ceramics or glass and then raised by 28% (the median by which the solid metals' calculated surface energies exceed their liquids' measured surface tensions), and were 0.76 J/m² too high on average, most of all on nitrides, SiC and diamond, and their differences were worse than predicting none (1.04 against 0.54 J/m²). The dipole is unchecked. Where two metals' barriers were calculated to differ by 0.65 eV or more, the measured difference was typically a third of that, so a ranking of metals is the calculation's, and may not hold in real contacts. The 25 electron barriers that were calculated at 0.6 eV or less, with 1.5 eV or more for holes, were 0.5 eV too low on average. About a fifth of the library was added after this comparison: most of its magnets, ordered alloys and semimetals, every crystal of over 24 atoms, and those with Pr, Nd or a noble gas. Eleven electron barriers with those metals, seven of them Cr's, were then 0.77 eV off, or 0.43 without Cr on BN, which was 2.2 eV too low. Three more were stopped unfinished.", "properties": {"electron barrier": {"bar": "missed, with an error in a change of substrate of 0.63 eV, against a bar of 0.40 and 1.31 for predicting no change", "least_change_taken_as_resolved": "0.65 eV"}, "hole barrier": {"bar": "missed, with an error in a change of substrate of 0.80 eV, against a bar of 0.40 and 1.71 for predicting no change", "least_change_taken_as_resolved": "0.8 eV"}}, "failed": {"a barrier's change between two metals on one substrate": "an error of 0.44 eV, against a bar of 0.40 and 0.38 for predicting no change", "work of separation": "an error in a change of 1.04 J/m², against a bar of 0.45 and 0.54 for predicting no change"}}, "known_limit": "Against measurements of liquid metals on crystals with a gap, this method's works of separation did worse than predicting no change. They are those of ideal, clean faces, and can be many times the measured ones, above all on diamond, SiC and nitrides.", "warnings": ["Nothing tests how far the two crystals would react in time, or whether this interface could be grown. Other faces, endings or oxygen contents can give very different values."], "caution": "Some of these results are doubtful; see the notes after them.", "substrate": {"formula": "PtF4", "space_group": "Fdd2", "lattice_lengths_A": [9.236, 9.595, 5.534], "face": "(110)", "cells_in_the_ending": 1, "outer_planes_before_relaxing": "F, F at 0.6 Å, Pt₂F₂ at 1.8 Å, F₂ at 2.2 Å (the cut goes through a plane of F₂, and leaves it partly filled, with F)", "on_the_relaxed_bare_face": "each element's outermost atom lies at a depth of 0.0 Å for F and 1.9 Å for Pt", "hse06_gap_eV": 3.3, "r2scan_rvv10_gap_without_spin_orbit_coupling_eV": 1.82, "spin_orbit_coupling_included": true, "bare_ionisation_energy_eV": 9.98, "bare_electron_affinity_eV": 6.68}, "film": {"formula": "ZrSi", "space_group": "Cmcm", "lattice_lengths_A": [3.763, 9.933, 3.751], "face": "(111)", "cells_in_the_ending": 1, "outer_planes_before_relaxing": "ZrSi, ZrSi at 0.8 Å, ZrSi at 2.7 Å", "on_the_relaxed_bare_face": "each element's outermost atom lies at a depth of 0.0 Å for Si and 0.3 Å for Zr", "note": "The lattice lengths are the unstrained crystal's, and the bare levels the strained film's.", "bare_work_function_eV": 4.21}, "fit": "4 cells of ZrSi(111) on 3 of PtF₄(110), with [11-2] along [1-10], in 110.5 Å² and 260 atoms; the film is strained by +2.4% and −1.2% in the plane and −0.1% along its normal", "values": {"electron_barrier_eV": 1.09, "hole_barrier_eV": 2.21, "work_of_separation_J_per_m2": 6.14, "shortest_distance_across_A": 1.6, "interface_dipole_eV": -3.56}, "standard_errors": {"electron_barrier_eV": 0.07, "hole_barrier_eV": 0.07, "interface_dipole_eV": 0.07}, "definitions": {"electron_barrier_eV": "The substrate's conduction edge less the Fermi level.", "hole_barrier_eV": "The Fermi level less the substrate's valence edge.", "work_of_separation_J_per_m2": "The energy to part the interface into two relaxed slabs, with the film still strained.", "shortest_distance_across_A": "The shortest distance between an atom of the substrate and one of the film.", "interface_dipole_eV": "How far joining raises the film's levels against the substrate's, from where a common vacuum level puts them.", "standard_errors": "Rough allowances for tied endings, a field in a slab, charge in r²SCAN's bands or a semimetal's gap on the k-mesh. They aren't statistical, and leave out the method's own error."}, "search": ["the learned potential PET-MAD, with D3's dispersion, relaxed 32 placings, and has a work of separation of 4.27 J/m² for this one", "PtF₄ ends, before relaxing and in one cell of its face, in F, F at 0.6 Å, Pt₂F₂ at 1.8 Å, F₂ at 2.2 Å (the cut goes through a plane of F₂, and leaves it partly filled, with F)", "ZrSi ends, before relaxing and in one cell of its face, in ZrSi, ZrSi at 0.8 Å, ZrSi at 2.7 Å"], "other_endings": [], "bonding": "shortest distance across 1.60 Å (Si–F, the film's atom first); contacts within 1.17 times their covalent radii and 0.7 Å of both atoms' shortest: Si–F 1.8 per nm² at 1.60–1.67 Å, Zr–F 23.5 per nm² at 1.88–2.35 Å, Si–Pt 3.6 per nm² at 2.18–2.77 Å, Zr–Pt 2.7 per nm² at 2.64–2.75 Å", "structure": {"cell_A": [[0.0, 6.659, 0.0], [-16.601, 0.0, 0.0], [0.0, 0.0, 46.08]], "symbols": "F F F F Pt Pt F F F F F F F F Pt Pt F F F F F F F F Pt Pt F F F F F F F F Pt Pt F F F F F F F F Pt Pt F F F F F F F F Pt Pt F F F F F F F F Pt Pt F F F F F F F F Pt Pt F F F F F F F F Pt Pt F F F F F F F F Pt Pt F F F F F F F F Pt Pt F F F F F F F F Pt Pt F F F F F F F F Pt Pt F F F F F F F F Pt Pt F F F F F F F F Pt Pt F F F F F F F F Pt Pt F F F F F F F F Pt Pt F F F F F F F F Pt Pt F F F F Si Zr Zr Si Si Zr Zr Si Si Zr Zr Si Si Zr Zr Si Si Zr Zr Si Si Zr Zr Si Si Zr Zr Si Si Zr Zr Si Si Zr Zr Si Si Zr Zr Si Si Zr Zr Si Si Zr Zr Si Si Zr Zr Si Si Zr Zr Si Si Zr Zr Si Si Zr Zr Si Si Zr Zr Si Si Zr Zr Si Si Zr Zr Si Si Zr Zr Si", "substrate_atoms": 180, "positions_from_the_learned_potential_A": [[-6.94, 5.76, 6.66], [-7.83, 2.82, 6.72], [-5.64, 0.72, 8.34], [-8.38, 0.7, 8.27], [-8.3, 2.65, 8.49], [-6.9, 6.0, 8.51], [-8.37, 4.6, 8.69], [-5.62, 4.63, 8.7], [-7.22, 2.45, 10.04], [-9.69, 2.5, 10.04], [-6.97, 6.28, 10.52], [-9.8, 6.31, 10.6], [-8.42, 4.17, 11.74], [-5.62, 4.18, 11.68], [-5.55, 6.12, 11.95], [-9.68, 2.81, 11.96], [-5.63, 1.42, 12.17], [-8.41, 1.46, 12.25], [-9.82, 5.94, 13.34], [-7.04, 5.94, 13.34], [-9.8, 3.15, 13.9], [-7.05, 3.16, 13.91], [-5.67, 0.99, 15.02], [-8.42, 1.0, 15.03], [-8.33, 2.95, 15.29], [-6.95, 6.28, 15.29], [-8.42, 4.9, 15.54], [-5.67, 4.91, 15.55], [-7.05, 2.74, 16.66], [-9.8, 2.74, 16.67], [-7.04, 6.61, 17.23], [-9.82, 6.62, 17.24], [-8.44, 4.44, 18.35], [-5.65, 4.45, 18.36], [-5.56, 6.4, 18.61], [-9.71, 3.08, 18.61], [-5.65, 1.7, 18.87], [-8.44, 1.71, 18.88], [-9.82, 6.19, 19.99], [-7.04, 6.2, 20.0], [-9.8, 3.41, 20.55], [-7.05, 3.41, 20.56], [-5.67, 1.07, 21.8], [-8.42, 1.14, 21.69], [-8.36, 3.1, 21.86], [-6.96, 6.4, 22.01], [-8.48, 5.04, 22.12], [-5.68, 5.07, 22.32], [-7.11, 2.84, 23.24], [-9.95, 2.74, 23.05], [-7.02, 6.54, 23.92], [-10.0, 0.96, 24.98], [-9.33, 4.8, 24.67], [-7.3, 3.63, 25.47], [-5.09, 6.22, 26.52], [-9.84, 2.99, 24.94], [-6.09, 1.99, 27.66], [-8.27, 1.31, 27.03], [-8.68, 5.65, 27.04], [-9.59, 3.26, 27.03], [-1.41, 5.76, 6.66], [-2.29, 2.82, 6.72], [-0.11, 0.72, 8.34], [-2.84, 0.7, 8.27], [-2.76, 2.65, 8.49], [-1.37, 6.0, 8.51], [-2.84, 4.6, 8.69], [-0.09, 4.63, 8.7], [-1.69, 2.45, 10.04], [-4.15, 2.5, 10.04], [-1.44, 6.28, 10.52], [-4.26, 6.31, 10.6], [-2.88, 4.17, 11.74], [-0.09, 4.18, 11.68], [-0.02, 6.12, 11.95], [-4.15, 2.81, 11.96], [-0.09, 1.42, 12.17], [-2.87, 1.46, 12.25], [-4.29, 5.94, 13.34], [-1.5, 5.94, 13.34], [-4.27, 3.15, 13.9], [-1.52, 3.16, 13.91], [-0.14, 0.99, 15.02], [-2.89, 1.0, 15.03], [-2.8, 2.95, 15.29], [-1.41, 6.28, 15.29], [-2.89, 4.9, 15.54], [-0.14, 4.91, 15.55], [-1.52, 2.74, 16.66], [-4.27, 2.74, 16.67], [-1.5, 6.61, 17.23], [-4.29, 6.62, 17.24], [-2.9, 4.44, 18.35], [-0.12, 4.45, 18.36], [-0.03, 6.4, 18.61], [-4.18, 3.08, 18.61], [-0.12, 1.7, 18.87], [-2.9, 1.71, 18.88], [-4.29, 6.19, 19.99], [-1.5, 6.2, 20.0], [-4.27, 3.41, 20.55], [-1.52, 3.41, 20.56], [-0.1, 1.28, 21.8], [-2.89, 1.27, 21.65], [-2.83, 3.23, 21.9], [-1.4, 6.59, 21.98], [-2.87, 5.18, 22.18], [-0.13, 5.23, 22.27], [-1.65, 3.08, 23.38], [-4.35, 2.99, 23.23], [-1.45, 0.22, 23.88], [-4.85, 1.19, 25.12], [-3.52, 4.87, 25.06], [-0.52, 6.04, 26.41], [-0.5, 1.29, 25.88], [-4.12, 3.04, 25.12], [-0.39, 3.23, 25.49], [-2.44, 1.1, 26.62], [-2.04, 4.58, 27.3], [-4.0, 3.06, 27.2], [-12.48, 5.76, 6.66], [-13.36, 2.82, 6.72], [-11.18, 0.72, 8.34], [-13.91, 0.7, 8.27], [-13.83, 2.65, 8.49], [-12.44, 6.0, 8.51], [-13.9, 4.6, 8.69], [-11.16, 4.63, 8.7], [-12.76, 2.45, 10.04], [-15.22, 2.5, 10.04], [-12.5, 6.28, 10.52], [-15.33, 6.31, 10.6], [-13.95, 4.17, 11.74], [-11.16, 4.18, 11.68], [-11.09, 6.12, 11.95], [-15.21, 2.81, 11.96], [-11.16, 1.42, 12.17], [-13.94, 1.46, 12.25], [-15.36, 5.94, 13.34], [-12.57, 5.94, 13.34], [-15.34, 3.15, 13.9], [-12.59, 3.16, 13.91], [-11.2, 0.99, 15.02], [-13.95, 1.0, 15.03], [-13.86, 2.95, 15.29], [-12.48, 6.28, 15.29], [-13.95, 4.9, 15.54], [-11.2, 4.91, 15.55], [-12.59, 2.74, 16.66], [-15.34, 2.74, 16.67], [-12.57, 6.61, 17.23], [-15.36, 6.62, 17.24], [-13.97, 4.44, 18.35], [-11.19, 4.45, 18.36], [-11.1, 6.4, 18.61], [-15.25, 3.08, 18.61], [-11.19, 1.7, 18.87], [-13.97, 1.71, 18.88], [-15.36, 6.19, 19.99], [-12.57, 6.2, 20.0], [-15.34, 3.41, 20.55], [-12.59, 3.41, 20.56], [-11.12, 1.22, 21.62], [-13.91, 1.33, 21.76], [-13.87, 3.29, 21.95], [-12.43, 6.6, 21.97], [-13.94, 5.25, 22.17], [-11.15, 5.26, 22.26], [-12.61, 3.14, 23.34], [-15.26, 3.2, 23.45], [-12.32, 0.36, 23.84], [-15.4, 1.09, 25.14], [-13.78, 5.28, 24.81], [-11.57, 4.53, 25.43], [-11.38, 6.29, 26.12], [-15.19, 4.12, 25.19], [-10.91, 1.37, 27.13], [-12.36, 3.24, 27.25], [-14.15, 1.27, 27.3], [-14.93, 5.07, 27.03], [-5.89, 3.36, 39.42], [-4.22, 5.46, 39.05], [-3.37, 2.13, 38.58], [-1.7, 4.33, 38.67], [-3.35, 4.39, 36.77], [-5.85, 3.26, 36.62], [-0.82, 3.24, 36.09], [-3.28, 2.08, 35.9], [-0.85, 5.52, 34.23], [-3.32, 4.38, 34.06], [-2.45, 1.02, 33.53], [-0.78, 3.21, 33.35], [-2.48, 3.28, 31.68], [-0.81, 5.47, 31.52], [-4.04, 5.45, 31.04], [-2.34, 0.95, 30.85], [-0.01, 4.33, 29.21], [-2.52, 3.28, 28.92], [-6.05, 3.88, 26.79], [-4.24, 5.58, 28.47], [-10.04, 0.03, 39.42], [-8.37, 2.13, 39.05], [-7.52, 5.46, 38.58], [-5.85, 1.0, 38.67], [-7.5, 1.06, 36.77], [-10.0, 6.59, 36.62], [-4.97, 6.57, 36.09], [-7.43, 5.41, 35.9], [-5.0, 2.19, 34.23], [-7.47, 1.05, 34.06], [-6.6, 4.35, 33.53], [-4.93, 6.54, 33.35], [-6.63, 6.64, 31.64], [-4.95, 2.14, 31.55], [-8.24, 2.15, 30.97], [-6.49, 4.31, 30.8], [-4.03, 1.08, 29.29], [-6.56, 0.21, 28.88], [-9.9, 0.03, 28.3], [-8.4, 2.39, 28.3], [-14.19, 3.36, 39.42], [-12.52, 5.46, 39.05], [-11.67, 2.13, 38.58], [-10.0, 4.33, 38.67], [-11.65, 4.39, 36.77], [-14.15, 3.26, 36.62], [-9.12, 3.24, 36.09], [-11.58, 2.08, 35.9], [-9.15, 5.52, 34.23], [-11.62, 4.38, 34.06], [-10.75, 1.02, 33.53], [-9.08, 3.21, 33.35], [-10.79, 3.31, 31.64], [-9.09, 5.49, 31.47], [-12.37, 5.43, 30.93], [-10.69, 0.99, 30.85], [-8.05, 4.54, 29.06], [-10.92, 3.27, 28.88], [-14.26, 3.24, 28.09], [-12.38, 5.61, 28.11], [-1.74, 0.03, 39.42], [-0.07, 2.13, 39.05], [-15.82, 5.46, 38.58], [-14.15, 1.0, 38.67], [-15.8, 1.06, 36.77], [-1.7, 6.59, 36.62], [-13.27, 6.57, 36.09], [-15.73, 5.41, 35.9], [-13.3, 2.19, 34.23], [-15.77, 1.05, 34.06], [-14.9, 4.35, 33.53], [-13.23, 6.54, 33.35], [-14.94, 6.61, 31.64], [-13.3, 2.19, 31.52], [-16.52, 2.1, 30.97], [-14.85, 4.31, 30.73], [-12.46, 1.02, 29.35], [-14.95, 6.62, 28.84], [-1.67, 6.5, 28.24], [-0.11, 2.13, 28.17]], "relaxed_positions_A": [[-6.94, 5.76, 6.66], [-7.83, 2.82, 6.72], [-5.64, 0.72, 8.34], [-8.38, 0.7, 8.27], [-8.3, 2.65, 8.49], [-6.9, 6.0, 8.51], [-8.37, 4.6, 8.69], [-5.62, 4.63, 8.7], [-7.22, 2.45, 10.04], [-9.69, 2.5, 10.04], [-6.97, 6.28, 10.52], [-9.8, 6.31, 10.6], [-8.42, 4.17, 11.74], [-5.62, 4.18, 11.68], [-5.55, 6.12, 11.95], [-9.68, 2.81, 11.96], [-5.63, 1.42, 12.17], [-8.41, 1.46, 12.25], [-9.82, 5.94, 13.34], [-7.04, 5.94, 13.34], [-9.8, 3.15, 13.9], [-7.05, 3.16, 13.91], [-5.67, 0.99, 15.02], [-8.42, 1.0, 15.03], [-8.33, 2.95, 15.29], [-6.95, 6.28, 15.29], [-8.42, 4.9, 15.54], [-5.67, 4.91, 15.55], [-7.05, 2.74, 16.66], [-9.8, 2.74, 16.67], [-7.04, 6.61, 17.23], [-9.82, 6.62, 17.24], [-8.44, 4.44, 18.35], [-5.65, 4.45, 18.36], [-5.56, 6.4, 18.61], [-9.71, 3.08, 18.61], [-5.65, 1.7, 18.87], [-8.44, 1.71, 18.88], [-9.82, 6.19, 19.99], [-7.04, 6.2, 20.0], [-9.8, 3.41, 20.55], [-7.05, 3.41, 20.56], [-5.64, 1.11, 21.8], [-8.3, 0.98, 21.73], [-8.25, 2.94, 21.95], [-6.85, 6.31, 21.95], [-8.26, 4.93, 22.35], [-5.41, 4.9, 22.38], [-6.72, 3.13, 24.28], [-9.65, 2.39, 23.32], [-6.59, 6.32, 23.95], [-8.82, 0.58, 25.15], [-9.04, 4.28, 25.25], [-6.21, 5.12, 26.13], [-4.7, 6.51, 27.67], [-10.7, 3.76, 24.21], [-6.71, 2.37, 27.64], [-9.17, 2.12, 27.98], [-8.07, 6.39, 27.73], [-10.08, 4.53, 27.81], [-1.41, 5.76, 6.66], [-2.29, 2.82, 6.72], [-0.11, 0.72, 8.34], [-2.84, 0.7, 8.27], [-2.76, 2.65, 8.49], [-1.37, 6.0, 8.51], [-2.84, 4.6, 8.69], [-0.09, 4.63, 8.7], [-1.69, 2.45, 10.04], [-4.15, 2.5, 10.04], [-1.44, 6.28, 10.52], [-4.26, 6.31, 10.6], [-2.88, 4.17, 11.74], [-0.09, 4.18, 11.68], [-0.02, 6.12, 11.95], [-4.15, 2.81, 11.96], [-0.09, 1.42, 12.17], [-2.87, 1.46, 12.25], [-4.29, 5.94, 13.34], [-1.5, 5.94, 13.34], [-4.27, 3.15, 13.9], [-1.52, 3.16, 13.91], [-0.14, 0.99, 15.02], [-2.89, 1.0, 15.03], [-2.8, 2.95, 15.29], [-1.41, 6.28, 15.29], [-2.89, 4.9, 15.54], [-0.14, 4.91, 15.55], [-1.52, 2.74, 16.66], [-4.27, 2.74, 16.67], [-1.5, 6.61, 17.23], [-4.29, 6.62, 17.24], [-2.9, 4.44, 18.35], [-0.12, 4.45, 18.36], [-0.03, 6.4, 18.61], [-4.18, 3.08, 18.61], [-0.12, 1.7, 18.87], [-2.9, 1.71, 18.88], [-4.29, 6.19, 19.99], [-1.5, 6.2, 20.0], [-4.27, 3.41, 20.55], [-1.52, 3.41, 20.56], [-0.17, 1.23, 21.79], [-2.9, 1.23, 21.68], [-2.8, 3.17, 21.92], [-1.43, 6.52, 21.98], [-2.88, 5.11, 22.24], [-0.14, 5.19, 22.27], [-1.6, 3.03, 23.36], [-4.19, 2.87, 23.49], [-1.55, 0.11, 23.87], [-4.31, 0.71, 25.64], [-3.58, 4.61, 25.24], [0.2, 5.79, 27.69], [-0.08, 0.63, 26.37], [-3.79, 2.6, 25.48], [-0.35, 2.12, 25.15], [-2.02, 0.38, 26.98], [-2.11, 4.51, 27.84], [-3.58, 2.5, 27.45], [-12.48, 5.76, 6.66], [-13.36, 2.82, 6.72], [-11.18, 0.72, 8.34], [-13.91, 0.7, 8.27], [-13.83, 2.65, 8.49], [-12.44, 6.0, 8.51], [-13.9, 4.6, 8.69], [-11.16, 4.63, 8.7], [-12.76, 2.45, 10.04], [-15.22, 2.5, 10.04], [-12.5, 6.28, 10.52], [-15.33, 6.31, 10.6], [-13.95, 4.17, 11.74], [-11.16, 4.18, 11.68], [-11.09, 6.12, 11.95], [-15.21, 2.81, 11.96], [-11.16, 1.42, 12.17], [-13.94, 1.46, 12.25], [-15.36, 5.94, 13.34], [-12.57, 5.94, 13.34], [-15.34, 3.15, 13.9], [-12.59, 3.16, 13.91], [-11.2, 0.99, 15.02], [-13.95, 1.0, 15.03], [-13.86, 2.95, 15.29], [-12.48, 6.28, 15.29], [-13.95, 4.9, 15.54], [-11.2, 4.91, 15.55], [-12.59, 2.74, 16.66], [-15.34, 2.74, 16.67], [-12.57, 6.61, 17.23], [-15.36, 6.62, 17.24], [-13.97, 4.44, 18.35], [-11.19, 4.45, 18.36], [-11.1, 6.4, 18.61], [-15.25, 3.08, 18.61], [-11.19, 1.7, 18.87], [-13.97, 1.71, 18.88], [-15.36, 6.19, 19.99], [-12.57, 6.2, 20.0], [-15.34, 3.41, 20.55], [-12.59, 3.41, 20.56], [-11.24, 1.35, 21.66], [-13.98, 1.38, 21.68], [-13.86, 3.33, 21.93], [-12.52, 6.67, 21.93], [-13.96, 5.27, 22.23], [-11.22, 5.33, 22.23], [-12.52, 3.17, 23.41], [-15.42, 3.23, 23.18], [-12.54, 0.42, 23.79], [-14.89, 0.52, 25.7], [-13.94, 4.68, 25.21], [-11.36, 5.28, 25.39], [-13.54, 5.26, 27.24], [-15.4, 3.38, 25.12], [-10.9, 0.44, 27.19], [-12.04, 2.79, 27.84], [-14.13, 1.23, 27.95], [-15.45, 3.34, 27.1], [-5.81, 3.18, 40.03], [-4.14, 5.28, 39.66], [-3.29, 1.95, 39.19], [-1.61, 4.15, 39.28], [-3.27, 4.22, 37.38], [-5.76, 3.08, 37.23], [-0.73, 3.06, 36.7], [-3.2, 1.91, 36.51], [-0.76, 5.34, 34.84], [-3.24, 4.21, 34.67], [-2.37, 0.84, 34.14], [-0.69, 3.04, 33.96], [-2.4, 3.08, 32.22], [-0.72, 5.26, 32.1], [-3.97, 5.27, 31.67], [-2.34, 0.76, 31.37], [0.07, 4.05, 29.79], [-2.53, 3.02, 29.38], [-5.5, 4.57, 24.41], [-4.62, 4.81, 29.17], [-9.96, -0.15, 40.03], [-8.29, 1.96, 39.66], [-7.44, 5.28, 39.19], [-5.76, 0.82, 39.28], [-7.42, 0.89, 37.38], [-9.91, 6.41, 37.23], [-4.88, 6.39, 36.7], [-7.35, 5.24, 36.51], [-4.91, 2.01, 34.84], [-7.39, 0.88, 34.67], [-6.52, 4.17, 34.14], [-4.84, 6.36, 33.96], [-6.56, 6.45, 32.27], [-4.86, 1.93, 32.09], [-8.1, 1.98, 31.59], [-6.39, 4.11, 31.36], [-4.12, 0.75, 29.74], [-6.75, -0.24, 29.45], [-9.61, -0.66, 26.31], [-7.76, 2.29, 28.85], [-14.11, 3.18, 40.03], [-12.44, 5.28, 39.66], [-11.59, 1.95, 39.19], [-9.91, 4.15, 39.28], [-11.57, 4.22, 37.38], [-14.06, 3.08, 37.23], [-9.03, 3.06, 36.7], [-11.5, 1.91, 36.51], [-9.06, 5.34, 34.84], [-11.54, 4.21, 34.67], [-10.67, 0.84, 34.14], [-8.99, 3.04, 33.96], [-10.7, 3.09, 32.25], [-9.01, 5.28, 32.16], [-12.3, 5.24, 31.62], [-10.5, 0.8, 31.35], [-8.21, 4.28, 29.88], [-10.69, 3.13, 29.42], [-14.01, 3.13, 28.72], [-12.26, 5.46, 29.0], [-1.66, -0.15, 40.03], [0.01, 1.96, 39.66], [-15.74, 5.28, 39.19], [-14.06, 0.82, 39.28], [-15.72, 0.89, 37.38], [-1.61, 6.41, 37.23], [-13.18, 6.39, 36.7], [-15.65, 5.24, 36.51], [-13.21, 2.01, 34.84], [-15.69, 0.88, 34.67], [-14.82, 4.17, 34.14], [-13.14, 6.36, 33.96], [-14.85, 6.4, 32.23], [-13.19, 1.96, 32.12], [-16.48, 1.88, 31.61], [-14.75, 4.07, 31.35], [-12.26, 0.89, 29.89], [-14.88, 6.4, 29.37], [-1.69, 6.24, 28.92], [-0.15, 1.92, 28.83]], "largest_force_eV_per_A": 0.04}, "notes_on_the_results": {"warnings": ["The slab of PtF₄ carries a field, by which its levels are put 0.47 eV lower at the interface than in its middle. The values are less sure for that.", "Alone, the slab of PtF₄ has states deep in its gap, as a face that isn't fully reconstructed does. Its bare levels, the dipole and the work may therefore be far from a real surface's, and so may the line-up where the crystals hardly bond.", "The joined cell has rearranged, moving an atom of Pt in PtF₄ by 3.4 Å and an atom of Zr in ZrSi by 4.8 Å, and another search could end elsewhere.", "The crystals have begun to react or mix, and the values include that. These atoms have lost at least half of their shortest bonds to their own crystal, and are bonded to the other: 12 F of PtF₄ (from Pt to Zr), 2 Pt of PtF₄ (from F to Si), 2 F of PtF₄ (from Pt to Si) and 2 Zr of ZrSi (from Si to F)."]}, "run_times": ["structure search with the learned potential PET-MAD and D3 (260 atoms): 1,090 s on 16 vCPUs (AMD EPYC).", "r²SCAN+rVV10 potentials and edges of a bulk crystal in our DFT code (10 atoms): 12 s on 16 vCPUs (AMD EPYC).", "HSE06 band edges of a bulk crystal in our DFT code (10 atoms): 19 s on 16 vCPUs (AMD EPYC).", "r²SCAN+rVV10 relaxation of a slab in our DFT code, 5 runs (80 to 260 atoms): 120 to 4,198 s each on 16 vCPUs (Intel Xeon).", "r²SCAN+rVV10 single point of a slab in our DFT code (260 atoms): 578 s on 60 vCPUs (AMD EPYC).", "r²SCAN+rVV10 single point of a slab in our DFT code, 2 runs (80 to 180 atoms): 88 to 327 s each on 16 vCPUs (Intel Xeon)."]}